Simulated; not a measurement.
{"series": "Thermal ALD on Ru(10-11) from Ru(tmm)(CO)3", "what_changes": "the co-reactant", "about": "These values are gathered from the members' own records, and the series may have further members that aren't given here. A pair of members is compared in the methods that have both. The methods disagree on it if two put it in opposite orders, each by more than any stated margin, and it's otherwise too close to tell if one is within that margin. Signs are counted likewise. A percentage is null where the mean size is within the margin. Agreement between methods doesn't show that they're right.", "quantities": [{"quantity": "the lowest temperature at which the film grows, limited or not, in K", "methods_and_checks": ["Our own mean-field simulations of thermal ALD on one face of the film, every 25 °C from 50 to 650 °C, with rate constants from plane-wave DFT: rev-vdW-DF2's structures and vibrations, and each functional's single points. Doses are 10 Pa of the precursor for 2 s and 100 Pa of each co-reactant for 10 s. optB88-vdW is close kin to rev-vdW-DF2, and RPBE has no dispersion, which can give a molecule a false barrier to landing. The model has only the film's own surface and buries free carbon only where a quantity says so, so it can miss the decomposition that ends a real window. It assumes that by-products never return, so that an uphill cycle can run, that a dose of Si or B limits itself, and that just one layer of a compound film can react in a cycle, and mixes freely. It also assumes that H and a co-reactant's own species don't crowd the precursor's, though in DFT's layers they do. Many windows rest on that, so a note gives rev-vdW-DF2's value with shared crowding where it differs. Each cycle has its own list of steps, whose choice can change a carbon-bearing precursor's growth hundreds of times, and decide whether there is any. A full layer can jam, since a step's products need their whole size in it, which can give a false lack of growth. Growth can be very sensitive to those sizes: making one residue 7% smaller cut one cycle's a hundredfold, and giving fragments that differ only in H their own sizes, in place of one, moved some onsets by over 200 K, in several functionals alike. Growth counts as the film's where it's near its composition, the precursor doesn't go on depositing with its residues, and no one foreign solid stays favoured, with over one atom a nm² of its foreign elements on the face, through all the doses (in unlimited growth, the precursor's) of the last cycle, or of most of the last ones where they swing. One usually is after some dose, so a real film may be impure. Growth doesn't count as self-limited where a longer dose of the precursor, or of a co-reactant with Al or Zn, was found to raise the deposit steeply, to several layers. All four functionals put every checked deposition from a halide, a carbonyl or RuO4 too far uphill, by about half of its enthalpy's mean size, so a lack of growth, or etching, may be false even where they agree. This model missed our pass mark against published processes (70% of each outcome right, and temperatures within 50 K, better than guessing their median and 75% in order). So did an earlier version, whose cases guided its changes. It ran at its own doses, on flat faces, and is fitted to no case, but wasn't built blind to any. Growth counted, self-limited or not, at any temperature that the paper tried, unless one foreign solid stayed favoured. The figures are rev-vdW-DF2's. Its new cases are too few for a pass. Of 6 processes that grew the metal, it grew it in 3, but all of those are just old cases with one more dose. In 6 that grew an oxide or a nitride, it grew no metal, but nothing else either. For 7 precursors, its temperatures of decomposition were a mean 219 K from the published ones (42% of the absolute temperature; +162 K with its sign), or 120 K (23%; +40 K) if their carbon can become graphite, against 85 K for guessing their median. Many of the published ones are only upper bounds, and one is disputed. On the old cases, which are no test of the changes, it grew the metal in 19 of the 24 that did (RPBE in 4, and rev-vdW-DF2 in 2 if every adsorbate crowds every other), and wrongly in 3 of the 11 that didn't. It was off by 78 K (16%; +58 K) in 18 lowest reported temperatures of growth, against 47 K for guessing, and by 267 K (50%; +255 K) in 8 of decomposition, or 126 K (24%; +37 K) with graphite, against 86 K. Temperatures outside 50 to 650 °C count as those ends, and without graphite 9 of the 15 precursors didn't decompose below 650 °C. Most of the processes that grew the metal burn the ligands of Ru, Rh or Ir, and none confirms the model's growth from a chloride, or of a silicide or an aluminide. The model also missed our pass mark on published processes for Co, Cu, Ni, Pt, W and four nitrides, with no silicide or aluminide among them. They were listed beforehand, but the model was then changed after runs on closely related cycles, and a few weren't calculated. In rev-vdW-DF2 it grew the metal in 13 of 15 that did (7 if every adsorbate crowds every other, and 4 in RPBE), though two of those were only a Cu precursor's own decomposition. The count stayed at 13 until more of nitrogen's steps were added, which made it 14, but that came after these results had been seen, so the gain is no test. It grew the metal in just 2 of 12 more that had been set aside as poorer tests. It grew a conducting nitride in 2 of 10 that did, and only from 450 °C. Of 28 that gave an oxide, another nitride or nothing, it wrongly grew the conductor in 11 (4 with that crowding), and nothing in 14. With O₂ or O₃ as the only co-reactant, all 12 processes of Co, Cu, Ni and W really gave oxides, but it gave the metal in 7. It was off by a mean 122 K (23% of the absolute temperature; +89 K with its sign) in 11 lowest reported temperatures of growth, most of all on the nitrides, against 79 K for guessing their median. In 11 temperatures of decomposition, many only bounds and none on Cu or Ni, it was off by 264 K (51%; +264 K), or 135 K (26%; +84 K) with graphite, against 66 K. Those figures count as 650 °C the 2 that didn't grow below that, and the 7 that didn't decompose (1 with graphite)."], "members": [{"member": "CH3OH", "note": "None up to 923 K in rev-vdW-DF2, r²SCAN+rVV10, optB88-vdW and RPBE. The precursor's carbon has no sink in the model's main runs, so any that stays shuts the face, and limits the growth by assumption. A lack of deposition by the precursor alone, or a window's upper end, is therefore no sign that it's stable. In the other limit, if its carbon can also become graphite with no barrier, which may be too easy, the precursor alone first goes on depositing at 275 °C in rev-vdW-DF2. Only bare C atoms and chains become graphite, so any other fragments can jam the face, and delay that by over 100 K."}, {"member": "H2", "note": "None up to 923 K in rev-vdW-DF2, r²SCAN+rVV10, optB88-vdW and RPBE. The cycles already deposit from 573 K in rev-vdW-DF2 (solid C), 573 K in r²SCAN+rVV10 (solid C) and 598 K in optB88-vdW (solid C), and only the favouring of that solid keeps this from counting. How much of it would form wasn't calculated. The precursor's carbon has no sink in the model's main runs, so any that stays shuts the face, and limits the growth by assumption. A lack of deposition by the precursor alone, or a window's upper end, is therefore no sign that it's stable. In the other limit, if its carbon can also become graphite with no barrier, which may be too easy, the precursor alone first goes on depositing at 275 °C in rev-vdW-DF2. Only bare C atoms and chains become graphite, so any other fragments can jam the face, and delay that by over 100 K."}, {"member": "H2O", "note": "With shared crowding, none. The cycles already deposit from 498 K in rev-vdW-DF2 (solid C), 498 K in r²SCAN+rVV10 (solid C), 473 K in optB88-vdW (solid C) and 573 K in RPBE (solid C), and only the favouring of that solid keeps this from counting. How much of it would form wasn't calculated. At 350 °C rev-vdW-DF2 favours solid C after Ru(tmm)(CO)3, by 0.76 eV an atom; and RuO2 after H2O, by 0.14 eV an atom. The model keeps such atoms on top, for another dose to remove, so a real film may be less pure, or that solid. The precursor's carbon has no sink in the model's main runs, so any that stays shuts the face, and limits the growth by assumption. A lack of deposition by the precursor alone, or a window's upper end, is therefore no sign that it's stable. In the other limit, if its carbon can also become graphite with no barrier, which may be too easy, the precursor alone first goes on depositing at 275 °C in rev-vdW-DF2. Only bare C atoms and chains become graphite, so any other fragments can jam the face, and delay that by over 100 K.", "rev-vdW-DF2": 548.0, "r²SCAN+rVV10": 548.0, "optB88-vdW": 523.0, "RPBE": 623.0}, {"member": "HCOOH", "note": "With shared crowding, 648 K. The cycles already deposit from 523 K in rev-vdW-DF2 (solid C), 548 K in r²SCAN+rVV10 (solid C) and 548 K in optB88-vdW (solid C), and only the favouring of that solid keeps this from counting. How much of it would form wasn't calculated. At 375 °C rev-vdW-DF2 favours solid C after Ru(tmm)(CO)3, by 0.79 eV an atom. The model keeps such atoms on top, for another dose to remove, so a real film may be less pure, or that solid. The precursor's carbon has no sink in the model's main runs, so any that stays shuts the face, and limits the growth by assumption. A lack of deposition by the precursor alone, or a window's upper end, is therefore no sign that it's stable. In the other limit, if its carbon can also become graphite with no barrier, which may be too easy, the precursor alone first goes on depositing at 275 °C in rev-vdW-DF2. Only bare C atoms and chains become graphite, so any other fragments can jam the face, and delay that by over 100 K.", "rev-vdW-DF2": 598.0, "r²SCAN+rVV10": 648.0, "optB88-vdW": 598.0, "RPBE": 673.0}, {"member": "N2H4", "note": "With shared crowding, 723 K. The cycles already deposit from 598 K in rev-vdW-DF2 (solid C) and 623 K in r²SCAN+rVV10 (solid C), and only the favouring of that solid keeps this from counting. How much of it would form wasn't calculated. At 375 °C rev-vdW-DF2 favours solid C after Ru(tmm)(CO)3, by 0.88 eV an atom. The model keeps such atoms on top, for another dose to remove, so a real film may be less pure, or that solid. The precursor's carbon has no sink in the model's main runs, so any that stays shuts the face, and limits the growth by assumption. A lack of deposition by the precursor alone, or a window's upper end, is therefore no sign that it's stable. In the other limit, if its carbon can also become graphite with no barrier, which may be too easy, the precursor alone first goes on depositing at 275 °C in rev-vdW-DF2. Only bare C atoms and chains become graphite, so any other fragments can jam the face, and delay that by over 100 K.", "rev-vdW-DF2": 623.0, "r²SCAN+rVV10": 648.0, "optB88-vdW": 623.0, "RPBE": 598.0}, {"member": "NH3", "note": "With shared crowding, none. The cycles already deposit from 623 K in rev-vdW-DF2 (solid C), 623 K in r²SCAN+rVV10 (solid C) and 648 K in optB88-vdW (solid C), and only the favouring of that solid keeps this from counting. How much of it would form wasn't calculated. At 400 °C rev-vdW-DF2 favours solid C after Ru(tmm)(CO)3, by 0.90 eV an atom. The model keeps such atoms on top, for another dose to remove, so a real film may be less pure, or that solid. The precursor's carbon has no sink in the model's main runs, so any that stays shuts the face, and limits the growth by assumption. A lack of deposition by the precursor alone, or a window's upper end, is therefore no sign that it's stable. In the other limit, if its carbon can also become graphite with no barrier, which may be too easy, the precursor alone first goes on depositing at 275 °C in rev-vdW-DF2. Only bare C atoms and chains become graphite, so any other fragments can jam the face, and delay that by over 100 K.", "rev-vdW-DF2": 648.0, "r²SCAN+rVV10": 673.0, "optB88-vdW": 673.0, "RPBE": 698.0}, {"member": "O2", "note": "With shared crowding, none. At 250 °C rev-vdW-DF2 favours solid C after Ru(tmm)(CO)3, by 0.78 eV an atom; and RuO2 after O2, by 0.72 eV an atom. The model keeps such atoms on top, for another dose to remove, so a real film may be less pure, or that solid. The precursor's carbon has no sink in the model's main runs, so any that stays shuts the face, and limits the growth by assumption. A lack of deposition by the precursor alone, or a window's upper end, is therefore no sign that it's stable. In the other limit, if its carbon can also become graphite with no barrier, which may be too easy, the precursor alone first goes on depositing at 275 °C in rev-vdW-DF2. Only bare C atoms and chains become graphite, so any other fragments can jam the face, and delay that by over 100 K. RuO3 leaves as fast as its vapour pressure in the model allows at 625 to 650 °C in r²SCAN+rVV10. That rate is an upper bound, and the pressure can be several powers of ten off, so any etching, onset or end of growth there is unsure. Near or below the simulated amounts of O*, DFT's layers rebuild the face or react, so their saturation is unsure, and a real face may go on reacting.", "rev-vdW-DF2": 373.0, "r²SCAN+rVV10": 423.0, "optB88-vdW": 373.0, "RPBE": 398.0}, {"member": "O2 and then H2", "note": "Perhaps lower in rev-vdW-DF2 and r²SCAN+rVV10. With shared crowding, 648 K. At 225 °C rev-vdW-DF2 favours solid C after Ru(tmm)(CO)3, by 0.80 eV an atom; and RuO2 after O2, by 0.74 eV an atom. The model keeps such atoms on top, for another dose to remove, so a real film may be less pure, or that solid. The precursor's carbon has no sink in the model's main runs, so any that stays shuts the face, and limits the growth by assumption. A lack of deposition by the precursor alone, or a window's upper end, is therefore no sign that it's stable. In the other limit, if its carbon can also become graphite with no barrier, which may be too easy, the precursor alone first goes on depositing at 275 °C in rev-vdW-DF2. Only bare C atoms and chains become graphite, so any other fragments can jam the face, and delay that by over 100 K. RuO3 leaves as fast as its vapour pressure in the model allows at 625 to 650 °C in r²SCAN+rVV10. That rate is an upper bound, and the pressure can be several powers of ten off, so any etching, onset or end of growth there is unsure. Near or below the simulated amounts of O*, DFT's layers rebuild the face or react, so their saturation is unsure, and a real face may go on reacting.", "rev-vdW-DF2": 323.0, "r²SCAN+rVV10": 323.0, "optB88-vdW": 348.0, "RPBE": 373.0}, {"member": "O3", "note": "With shared crowding, 923 K. At 250 °C rev-vdW-DF2 favours solid C after Ru(tmm)(CO)3, by 0.78 eV an atom; and RuO2 after O3, by 0.75 eV an atom. The model keeps such atoms on top, for another dose to remove, so a real film may be less pure, or that solid. The precursor's carbon has no sink in the model's main runs, so any that stays shuts the face, and limits the growth by assumption. A lack of deposition by the precursor alone, or a window's upper end, is therefore no sign that it's stable. In the other limit, if its carbon can also become graphite with no barrier, which may be too easy, the precursor alone first goes on depositing at 275 °C in rev-vdW-DF2. Only bare C atoms and chains become graphite, so any other fragments can jam the face, and delay that by over 100 K. RuO3 leaves as fast as its vapour pressure in the model allows at 650 °C in r²SCAN+rVV10. That rate is an upper bound, and the pressure can be several powers of ten off, so any etching, onset or end of growth there is unsure. Near or below the simulated amounts of O*, DFT's layers rebuild the face or react, so their saturation is unsure, and a real face may go on reacting.", "rev-vdW-DF2": 373.0, "r²SCAN+rVV10": 423.0, "optB88-vdW": 373.0, "RPBE": 398.0}, {"member": "O3 and then H2", "note": "Perhaps lower in rev-vdW-DF2 and r²SCAN+rVV10. With shared crowding, 648 K. At 225 °C rev-vdW-DF2 favours solid C after Ru(tmm)(CO)3, by 0.80 eV an atom; and RuO2 after O3, by 0.77 eV an atom. The model keeps such atoms on top, for another dose to remove, so a real film may be less pure, or that solid. The precursor's carbon has no sink in the model's main runs, so any that stays shuts the face, and limits the growth by assumption. A lack of deposition by the precursor alone, or a window's upper end, is therefore no sign that it's stable. In the other limit, if its carbon can also become graphite with no barrier, which may be too easy, the precursor alone first goes on depositing at 275 °C in rev-vdW-DF2. Only bare C atoms and chains become graphite, so any other fragments can jam the face, and delay that by over 100 K. RuO3 leaves as fast as its vapour pressure in the model allows at 650 °C in r²SCAN+rVV10. That rate is an upper bound, and the pressure can be several powers of ten off, so any etching, onset or end of growth there is unsure. Near or below the simulated amounts of O*, DFT's layers rebuild the face or react, so their saturation is unsure, and a real face may go on reacting.", "rev-vdW-DF2": 323.0, "r²SCAN+rVV10": 323.0, "optB88-vdW": 348.0, "RPBE": 348.0}], "agreement": {"margin": 25.0, "all methods but RPBE": {"on_each_member's_sign": {"agree": 8, "disagree": 0}, "on_each_pair's_order": {"agree": 19, "disagree": 0, "too_close_to_tell": 9}}, "all methods": {"on_each_member's_sign": {"agree": 8, "disagree": 0}, "on_each_pair's_order": {"agree": 18, "disagree": 0, "too_close_to_tell": 10}}, "r²SCAN+rVV10 against rev-vdW-DF2": {"on_each_member's_sign": {"agree": 8, "disagree": 0}, "on_each_pair's_order": {"agree": 23, "disagree": 0, "too_close_to_tell": 5}, "mean_difference": 25.0, "mean_absolute_difference_as_percent_of_the_mean_size": 5.3, "mean_absolute_difference_in_changes_between_members_as_percent_of_their_mean_size": 16.2}, "optB88-vdW against rev-vdW-DF2": {"on_each_member's_sign": {"agree": 8, "disagree": 0}, "on_each_pair's_order": {"agree": 20, "disagree": 0, "too_close_to_tell": 8}, "mean_difference": 6.25, "mean_absolute_difference_as_percent_of_the_mean_size": 2.6, "mean_absolute_difference_in_changes_between_members_as_percent_of_their_mean_size": 11.9}, "RPBE against rev-vdW-DF2": {"on_each_member's_sign": {"agree": 8, "disagree": 0}, "on_each_pair's_order": {"agree": 20, "disagree": 0, "too_close_to_tell": 8}, "mean_difference": 37.5, "mean_absolute_difference_as_percent_of_the_mean_size": 9.2, "mean_absolute_difference_in_changes_between_members_as_percent_of_their_mean_size": 22.7}}}, {"quantity": "the width of the film's window of self-limited growth up to 400 °C, in K (25 for each temperature in it)", "methods_and_checks": ["Our own mean-field simulations of thermal ALD on one face of the film, every 25 °C from 50 to 650 °C, with rate constants from plane-wave DFT: rev-vdW-DF2's structures and vibrations, and each functional's single points. Doses are 10 Pa of the precursor for 2 s and 100 Pa of each co-reactant for 10 s. optB88-vdW is close kin to rev-vdW-DF2, and RPBE has no dispersion, which can give a molecule a false barrier to landing. The model has only the film's own surface and buries free carbon only where a quantity says so, so it can miss the decomposition that ends a real window. It assumes that by-products never return, so that an uphill cycle can run, that a dose of Si or B limits itself, and that just one layer of a compound film can react in a cycle, and mixes freely. It also assumes that H and a co-reactant's own species don't crowd the precursor's, though in DFT's layers they do. Many windows rest on that, so a note gives rev-vdW-DF2's value with shared crowding where it differs. Each cycle has its own list of steps, whose choice can change a carbon-bearing precursor's growth hundreds of times, and decide whether there is any. A full layer can jam, since a step's products need their whole size in it, which can give a false lack of growth. Growth can be very sensitive to those sizes: making one residue 7% smaller cut one cycle's a hundredfold, and giving fragments that differ only in H their own sizes, in place of one, moved some onsets by over 200 K, in several functionals alike. Growth counts as the film's where it's near its composition, the precursor doesn't go on depositing with its residues, and no one foreign solid stays favoured, with over one atom a nm² of its foreign elements on the face, through all the doses (in unlimited growth, the precursor's) of the last cycle, or of most of the last ones where they swing. One usually is after some dose, so a real film may be impure. Growth doesn't count as self-limited where a longer dose of the precursor, or of a co-reactant with Al or Zn, was found to raise the deposit steeply, to several layers. All four functionals put every checked deposition from a halide, a carbonyl or RuO4 too far uphill, by about half of its enthalpy's mean size, so a lack of growth, or etching, may be false even where they agree. This model missed our pass mark against published processes (70% of each outcome right, and temperatures within 50 K, better than guessing their median and 75% in order). So did an earlier version, whose cases guided its changes. It ran at its own doses, on flat faces, and is fitted to no case, but wasn't built blind to any. Growth counted, self-limited or not, at any temperature that the paper tried, unless one foreign solid stayed favoured. The figures are rev-vdW-DF2's. Its new cases are too few for a pass. Of 6 processes that grew the metal, it grew it in 3, but all of those are just old cases with one more dose. In 6 that grew an oxide or a nitride, it grew no metal, but nothing else either. For 7 precursors, its temperatures of decomposition were a mean 219 K from the published ones (42% of the absolute temperature; +162 K with its sign), or 120 K (23%; +40 K) if their carbon can become graphite, against 85 K for guessing their median. Many of the published ones are only upper bounds, and one is disputed. On the old cases, which are no test of the changes, it grew the metal in 19 of the 24 that did (RPBE in 4, and rev-vdW-DF2 in 2 if every adsorbate crowds every other), and wrongly in 3 of the 11 that didn't. It was off by 78 K (16%; +58 K) in 18 lowest reported temperatures of growth, against 47 K for guessing, and by 267 K (50%; +255 K) in 8 of decomposition, or 126 K (24%; +37 K) with graphite, against 86 K. Temperatures outside 50 to 650 °C count as those ends, and without graphite 9 of the 15 precursors didn't decompose below 650 °C. Most of the processes that grew the metal burn the ligands of Ru, Rh or Ir, and none confirms the model's growth from a chloride, or of a silicide or an aluminide. The model also missed our pass mark on published processes for Co, Cu, Ni, Pt, W and four nitrides, with no silicide or aluminide among them. They were listed beforehand, but the model was then changed after runs on closely related cycles, and a few weren't calculated. In rev-vdW-DF2 it grew the metal in 13 of 15 that did (7 if every adsorbate crowds every other, and 4 in RPBE), though two of those were only a Cu precursor's own decomposition. The count stayed at 13 until more of nitrogen's steps were added, which made it 14, but that came after these results had been seen, so the gain is no test. It grew the metal in just 2 of 12 more that had been set aside as poorer tests. It grew a conducting nitride in 2 of 10 that did, and only from 450 °C. Of 28 that gave an oxide, another nitride or nothing, it wrongly grew the conductor in 11 (4 with that crowding), and nothing in 14. With O₂ or O₃ as the only co-reactant, all 12 processes of Co, Cu, Ni and W really gave oxides, but it gave the metal in 7. It was off by a mean 122 K (23% of the absolute temperature; +89 K with its sign) in 11 lowest reported temperatures of growth, most of all on the nitrides, against 79 K for guessing their median. In 11 temperatures of decomposition, many only bounds and none on Cu or Ni, it was off by 264 K (51%; +264 K), or 135 K (26%; +84 K) with graphite, against 66 K. Those figures count as 650 °C the 2 that didn't grow below that, and the 7 that didn't decompose (1 with graphite)."], "members": [{"member": "CH3OH", "note": "The precursor's carbon has no sink in the model's main runs, so any that stays shuts the face, and limits the growth by assumption. A lack of deposition by the precursor alone, or a window's upper end, is therefore no sign that it's stable. In the other limit, if its carbon can also become graphite with no barrier, which may be too easy, the precursor alone first goes on depositing at 275 °C in rev-vdW-DF2. Only bare C atoms and chains become graphite, so any other fragments can jam the face, and delay that by over 100 K.", "rev-vdW-DF2": 0.0, "r²SCAN+rVV10": 0.0, "optB88-vdW": 0.0, "RPBE": 0.0}, {"member": "H2", "note": "The precursor's carbon has no sink in the model's main runs, so any that stays shuts the face, and limits the growth by assumption. A lack of deposition by the precursor alone, or a window's upper end, is therefore no sign that it's stable. In the other limit, if its carbon can also become graphite with no barrier, which may be too easy, the precursor alone first goes on depositing at 275 °C in rev-vdW-DF2. Only bare C atoms and chains become graphite, so any other fragments can jam the face, and delay that by over 100 K.", "rev-vdW-DF2": 0.0, "r²SCAN+rVV10": 0.0, "optB88-vdW": 0.0, "RPBE": 0.0}, {"member": "H2O", "note": "With shared crowding, 0 K. The precursor's own deposition leaves 0 K of rev-vdW-DF2's window if its carbon can also become graphite with no barrier. At 350 °C rev-vdW-DF2 favours solid C after Ru(tmm)(CO)3, by 0.76 eV an atom; and RuO2 after H2O, by 0.14 eV an atom. The model keeps such atoms on top, for another dose to remove, so a real film may be less pure, or that solid. The precursor's carbon has no sink in the model's main runs, so any that stays shuts the face, and limits the growth by assumption. A lack of deposition by the precursor alone, or a window's upper end, is therefore no sign that it's stable. In the other limit, if its carbon can also become graphite with no barrier, which may be too easy, the precursor alone first goes on depositing at 275 °C in rev-vdW-DF2. Only bare C atoms and chains become graphite, so any other fragments can jam the face, and delay that by over 100 K.", "rev-vdW-DF2": 150.0, "r²SCAN+rVV10": 150.0, "optB88-vdW": 175.0, "RPBE": 75.0}, {"member": "HCOOH", "note": "With shared crowding, 50 K. The precursor's own deposition leaves 0 K of rev-vdW-DF2's window if its carbon can also become graphite with no barrier. At 375 °C rev-vdW-DF2 favours solid C after Ru(tmm)(CO)3, by 0.79 eV an atom. The model keeps such atoms on top, for another dose to remove, so a real film may be less pure, or that solid. The precursor's carbon has no sink in the model's main runs, so any that stays shuts the face, and limits the growth by assumption. A lack of deposition by the precursor alone, or a window's upper end, is therefore no sign that it's stable. In the other limit, if its carbon can also become graphite with no barrier, which may be too easy, the precursor alone first goes on depositing at 275 °C in rev-vdW-DF2. Only bare C atoms and chains become graphite, so any other fragments can jam the face, and delay that by over 100 K.", "rev-vdW-DF2": 100.0, "r²SCAN+rVV10": 50.0, "optB88-vdW": 100.0, "RPBE": 25.0}, {"member": "N2H4", "note": "With shared crowding, 0 K. The precursor's own deposition leaves 0 K of rev-vdW-DF2's window if its carbon can also become graphite with no barrier. At 375 °C rev-vdW-DF2 favours solid C after Ru(tmm)(CO)3, by 0.88 eV an atom. The model keeps such atoms on top, for another dose to remove, so a real film may be less pure, or that solid. The precursor's carbon has no sink in the model's main runs, so any that stays shuts the face, and limits the growth by assumption. A lack of deposition by the precursor alone, or a window's upper end, is therefore no sign that it's stable. In the other limit, if its carbon can also become graphite with no barrier, which may be too easy, the precursor alone first goes on depositing at 275 °C in rev-vdW-DF2. Only bare C atoms and chains become graphite, so any other fragments can jam the face, and delay that by over 100 K.", "rev-vdW-DF2": 75.0, "r²SCAN+rVV10": 50.0, "optB88-vdW": 75.0, "RPBE": 100.0}, {"member": "NH3", "note": "With shared crowding, 0 K. The precursor's own deposition leaves 0 K of rev-vdW-DF2's window if its carbon can also become graphite with no barrier. At 400 °C rev-vdW-DF2 favours solid C after Ru(tmm)(CO)3, by 0.90 eV an atom. The model keeps such atoms on top, for another dose to remove, so a real film may be less pure, or that solid. The precursor's carbon has no sink in the model's main runs, so any that stays shuts the face, and limits the growth by assumption. A lack of deposition by the precursor alone, or a window's upper end, is therefore no sign that it's stable. In the other limit, if its carbon can also become graphite with no barrier, which may be too easy, the precursor alone first goes on depositing at 275 °C in rev-vdW-DF2. Only bare C atoms and chains become graphite, so any other fragments can jam the face, and delay that by over 100 K.", "rev-vdW-DF2": 50.0, "r²SCAN+rVV10": 25.0, "optB88-vdW": 25.0, "RPBE": 0.0}, {"member": "O2", "note": "With shared crowding, 0 K. The precursor's own deposition leaves 175 K of rev-vdW-DF2's window if its carbon can also become graphite with no barrier. At 250 °C rev-vdW-DF2 favours solid C after Ru(tmm)(CO)3, by 0.78 eV an atom; and RuO2 after O2, by 0.72 eV an atom. The model keeps such atoms on top, for another dose to remove, so a real film may be less pure, or that solid. The precursor's carbon has no sink in the model's main runs, so any that stays shuts the face, and limits the growth by assumption. A lack of deposition by the precursor alone, or a window's upper end, is therefore no sign that it's stable. In the other limit, if its carbon can also become graphite with no barrier, which may be too easy, the precursor alone first goes on depositing at 275 °C in rev-vdW-DF2. Only bare C atoms and chains become graphite, so any other fragments can jam the face, and delay that by over 100 K. RuO3 leaves as fast as its vapour pressure in the model allows at 625 to 650 °C in r²SCAN+rVV10. That rate is an upper bound, and the pressure can be several powers of ten off, so any etching, onset or end of growth there is unsure. Near or below the simulated amounts of O*, DFT's layers rebuild the face or react, so their saturation is unsure, and a real face may go on reacting.", "rev-vdW-DF2": 325.0, "r²SCAN+rVV10": 275.0, "optB88-vdW": 325.0, "RPBE": 300.0}, {"member": "O2 and then H2", "note": "With shared crowding, 50 K. The precursor's own deposition leaves 225 K of rev-vdW-DF2's window if its carbon can also become graphite with no barrier. At 225 °C rev-vdW-DF2 favours solid C after Ru(tmm)(CO)3, by 0.80 eV an atom; and RuO2 after O2, by 0.74 eV an atom. The model keeps such atoms on top, for another dose to remove, so a real film may be less pure, or that solid. The precursor's carbon has no sink in the model's main runs, so any that stays shuts the face, and limits the growth by assumption. A lack of deposition by the precursor alone, or a window's upper end, is therefore no sign that it's stable. In the other limit, if its carbon can also become graphite with no barrier, which may be too easy, the precursor alone first goes on depositing at 275 °C in rev-vdW-DF2. Only bare C atoms and chains become graphite, so any other fragments can jam the face, and delay that by over 100 K. RuO3 leaves as fast as its vapour pressure in the model allows at 625 to 650 °C in r²SCAN+rVV10. That rate is an upper bound, and the pressure can be several powers of ten off, so any etching, onset or end of growth there is unsure. Near or below the simulated amounts of O*, DFT's layers rebuild the face or react, so their saturation is unsure, and a real face may go on reacting.", "rev-vdW-DF2": 375.0, "r²SCAN+rVV10": 375.0, "optB88-vdW": 350.0, "RPBE": 325.0}, {"member": "O3", "note": "With shared crowding, 0 K. The precursor's own deposition leaves 175 K of rev-vdW-DF2's window if its carbon can also become graphite with no barrier. At 250 °C rev-vdW-DF2 favours solid C after Ru(tmm)(CO)3, by 0.78 eV an atom; and RuO2 after O3, by 0.75 eV an atom. The model keeps such atoms on top, for another dose to remove, so a real film may be less pure, or that solid. The precursor's carbon has no sink in the model's main runs, so any that stays shuts the face, and limits the growth by assumption. A lack of deposition by the precursor alone, or a window's upper end, is therefore no sign that it's stable. In the other limit, if its carbon can also become graphite with no barrier, which may be too easy, the precursor alone first goes on depositing at 275 °C in rev-vdW-DF2. Only bare C atoms and chains become graphite, so any other fragments can jam the face, and delay that by over 100 K. RuO3 leaves as fast as its vapour pressure in the model allows at 650 °C in r²SCAN+rVV10. That rate is an upper bound, and the pressure can be several powers of ten off, so any etching, onset or end of growth there is unsure. Near or below the simulated amounts of O*, DFT's layers rebuild the face or react, so their saturation is unsure, and a real face may go on reacting.", "rev-vdW-DF2": 325.0, "r²SCAN+rVV10": 275.0, "optB88-vdW": 325.0, "RPBE": 300.0}, {"member": "O3 and then H2", "note": "With shared crowding, 50 K. The precursor's own deposition leaves 225 K of rev-vdW-DF2's window if its carbon can also become graphite with no barrier. At 225 °C rev-vdW-DF2 favours solid C after Ru(tmm)(CO)3, by 0.80 eV an atom; and RuO2 after O3, by 0.77 eV an atom. The model keeps such atoms on top, for another dose to remove, so a real film may be less pure, or that solid. The precursor's carbon has no sink in the model's main runs, so any that stays shuts the face, and limits the growth by assumption. A lack of deposition by the precursor alone, or a window's upper end, is therefore no sign that it's stable. In the other limit, if its carbon can also become graphite with no barrier, which may be too easy, the precursor alone first goes on depositing at 275 °C in rev-vdW-DF2. Only bare C atoms and chains become graphite, so any other fragments can jam the face, and delay that by over 100 K. RuO3 leaves as fast as its vapour pressure in the model allows at 650 °C in r²SCAN+rVV10. That rate is an upper bound, and the pressure can be several powers of ten off, so any etching, onset or end of growth there is unsure. Near or below the simulated amounts of O*, DFT's layers rebuild the face or react, so their saturation is unsure, and a real face may go on reacting.", "rev-vdW-DF2": 375.0, "r²SCAN+rVV10": 375.0, "optB88-vdW": 350.0, "RPBE": 350.0}], "agreement": {"margin": 25.0, "all methods but RPBE": {"on_each_member's_sign": {"agree": 7, "disagree": 0, "too_close_to_tell": 3}, "on_each_pair's_order": {"agree": 33, "disagree": 0, "too_close_to_tell": 12}}, "all methods": {"on_each_member's_sign": {"agree": 6, "disagree": 0, "too_close_to_tell": 4}, "on_each_pair's_order": {"agree": 30, "disagree": 0, "too_close_to_tell": 15}}, "r²SCAN+rVV10 against rev-vdW-DF2": {"on_each_member's_sign": {"agree": 7, "disagree": 0, "too_close_to_tell": 3}, "on_each_pair's_order": {"agree": 37, "disagree": 0, "too_close_to_tell": 8}, "mean_difference": -20.0, "mean_absolute_difference_as_percent_of_the_mean_size": 11.3, "mean_absolute_difference_in_changes_between_members_as_percent_of_their_mean_size": 14.1}, "optB88-vdW against rev-vdW-DF2": {"on_each_member's_sign": {"agree": 7, "disagree": 0, "too_close_to_tell": 3}, "on_each_pair's_order": {"agree": 34, "disagree": 0, "too_close_to_tell": 11}, "mean_difference": -5.0, "mean_absolute_difference_as_percent_of_the_mean_size": 5.6, "mean_absolute_difference_in_changes_between_members_as_percent_of_their_mean_size": 9.2}, "RPBE against rev-vdW-DF2": {"on_each_member's_sign": {"agree": 6, "disagree": 0, "too_close_to_tell": 4}, "on_each_pair's_order": {"agree": 32, "disagree": 0, "too_close_to_tell": 13}, "mean_difference": -30.0, "mean_absolute_difference_as_percent_of_the_mean_size": 19.7, "mean_absolute_difference_in_changes_between_members_as_percent_of_their_mean_size": 21.4}}}]}